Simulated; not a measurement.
{"series": "Wet etching by HO₂⁻, as an oxidant, with 3 further water molecules: Si(SiH₃)(OH)R–SiH₃", "what_changes": "the group R on the centre", "about": "These values are gathered from the members' own records, and the series may have further members that aren't given here. A pair of members is compared in the methods that have both. The methods disagree on it if two put it in opposite orders, each by more than any stated margin, and it's otherwise too close to tell if one is within that margin. Signs are counted likewise. A percentage is null where the mean size is within the margin. Agreement between methods doesn't show that they're right.", "quantities": [{"quantity": "the free-energy barrier at 25 °C, in kJ/mol, as the largest rise from the separate reactants, their complex or an intermediate", "methods_and_checks": ["Each cluster is a free molecule, whose name gives the bond that breaks after a dash, or as atoms 1 and 2 of its SMILES, and one step's rate isn't a film's etch rate. The functionals' values are def2-TZVPD single points by PySCF 2.15.1, in SMD water unless another continuum is named, on B3LYP-D4's structures, which a learned potential proposed, and with B3LYP-D4's vibrations. Any CCSD(T) is Psi4 1.11's DLPNO, with MP2's correction to the basis limit and ωB97M-V's solvation. The separate reactants are the cluster alone, and the etchant with its waters, each at 1 mol/L but for water, which is pure. Every method's barrier is along the path whose top is the lowest found by ωB97M-V, though it may start from a minimum beside that path, and every method's highest free energy is on that same path, which needn't be the lowest by the other methods. These calculations missed their check against measurements. ωB97M-V's barriers are 13 kJ/mol (17%) off on average for molecules in water, and order 49 of 53 clearly different pairs rightly, but its differences are about as far off as the measured ones are large. Against films' etch rates it's 27 kJ/mol (30%) off for Si, Ge and their compounds, and 44 (54%) too low for metals' oxides. It orders only 24 of 35 clear pairs of films rightly, and wrongly makes nitride faster than silica in dilute HF, and Ge slower than Si in H₂O₂.", "In our oxidations by peroxides, ωB97M-V is on average 14 kJ/mol (about 12% of the barrier) above CCSD(T) at 100 highest saddles whose O–O is over 1.7 Å, by up to 49, but on average level with it at 292 shorter ones. So a barrier with a long O–O is probably too high, and its choice between two mechanisms with unlike O–O lengths is unreliable.", "The products' complex is the lowest oxidised form that was found, which may lie further steps beyond the last saddle."], "members": [{"member": "Si(SiH₃)₂(OH)–SiH₃", "note": "Oxidation in several steps.", "ωB97M-V": 30.6, "PBE0-D3(BJ)": 41.8, "r²SCAN-D4": 37.4, "LC-ωPBE-D3(BJ)": 54.2, "CCSD(T)": 37.2, "ωB97M-V in C-PCM": 30.5}, {"member": "Si(GeH₃)(SiH₃)(OH)–SiH₃", "note": "Oxidation in several steps.", "ωB97M-V": 32.9, "PBE0-D3(BJ)": 43.9, "r²SCAN-D4": 38.3, "LC-ωPBE-D3(BJ)": 54.2, "ωB97M-V in C-PCM": 27.4}, {"member": "Si(SiH₃)(SnH₃)(OH)–SiH₃", "note": "Oxidation in several steps. Its record lists a doubt.", "ωB97M-V": 51.2, "PBE0-D3(BJ)": 49.8, "r²SCAN-D4": 43.4, "LC-ωPBE-D3(BJ)": 77.5, "ωB97M-V in C-PCM": 50.4}, {"member": "Si(SiH₃)(CH₃)(OH)–SiH₃", "note": "Oxidation in several steps.", "ωB97M-V": 40.1, "PBE0-D3(BJ)": 48.2, "r²SCAN-D4": 44.0, "LC-ωPBE-D3(BJ)": 63.4, "CCSD(T)": 47.1, "ωB97M-V in C-PCM": 37.7}, {"member": "Si(SiH₃)(NH₂)(OH)–SiH₃", "note": "Oxidation in several steps.", "ωB97M-V": 34.2, "PBE0-D3(BJ)": 37.6, "r²SCAN-D4": 32.4, "LC-ωPBE-D3(BJ)": 56.2, "CCSD(T)": 39.1, "ωB97M-V in C-PCM": 31.6}, {"member": "Si(OSiH₃)(SiH₃)(OH)–SiH₃", "note": "Oxidation in several steps.", "ωB97M-V": 29.3, "PBE0-D3(BJ)": 37.7, "r²SCAN-D4": 32.1, "LC-ωPBE-D3(BJ)": 52.6, "ωB97M-V in C-PCM": 28.3}, {"member": "Si(BH₃⁻)(SiH₃)(OH)–SiH₃", "note": "Oxidation in several steps. Its record lists a doubt.", "ωB97M-V": 73.3, "PBE0-D3(BJ)": 66.8, "LC-ωPBE-D3(BJ)": 99.6, "CCSD(T)": 67.7, "ωB97M-V in C-PCM": 68.4}, {"member": "Si(SiH₃)(PH₂)(OH)–SiH₃", "note": "Oxidation in several steps.", "ωB97M-V": 36.4, "PBE0-D3(BJ)": 43.8, "r²SCAN-D4": 39.4, "LC-ωPBE-D3(BJ)": 61.4, "CCSD(T)": 39.6, "ωB97M-V in C-PCM": 32.6}, {"member": "Si(AsH₂)(SiH₃)(OH)–SiH₃", "note": "Oxidation in several steps.", "ωB97M-V": 32.3, "PBE0-D3(BJ)": 42.2, "r²SCAN-D4": 36.9, "LC-ωPBE-D3(BJ)": 52.7, "ωB97M-V in C-PCM": 28.3}]}, {"quantity": "the path's highest free energy above the separate reactants at 25 °C, in kJ/mol", "methods_and_checks": ["Each cluster is a free molecule, whose name gives the bond that breaks after a dash, or as atoms 1 and 2 of its SMILES, and one step's rate isn't a film's etch rate. The functionals' values are def2-TZVPD single points by PySCF 2.15.1, in SMD water unless another continuum is named, on B3LYP-D4's structures, which a learned potential proposed, and with B3LYP-D4's vibrations. Any CCSD(T) is Psi4 1.11's DLPNO, with MP2's correction to the basis limit and ωB97M-V's solvation. The separate reactants are the cluster alone, and the etchant with its waters, each at 1 mol/L but for water, which is pure. Every method's barrier is along the path whose top is the lowest found by ωB97M-V, though it may start from a minimum beside that path, and every method's highest free energy is on that same path, which needn't be the lowest by the other methods. These calculations missed their check against measurements. ωB97M-V's barriers are 13 kJ/mol (17%) off on average for molecules in water, and order 49 of 53 clearly different pairs rightly, but its differences are about as far off as the measured ones are large. Against films' etch rates it's 27 kJ/mol (30%) off for Si, Ge and their compounds, and 44 (54%) too low for metals' oxides. It orders only 24 of 35 clear pairs of films rightly, and wrongly makes nitride faster than silica in dilute HF, and Ge slower than Si in H₂O₂.", "In our oxidations by peroxides, ωB97M-V is on average 14 kJ/mol (about 12% of the barrier) above CCSD(T) at 100 highest saddles whose O–O is over 1.7 Å, by up to 49, but on average level with it at 292 shorter ones. So a barrier with a long O–O is probably too high, and its choice between two mechanisms with unlike O–O lengths is unreliable.", "The products' complex is the lowest oxidised form that was found, which may lie further steps beyond the last saddle."], "members": [{"member": "Si(SiH₃)₂(OH)–SiH₃", "ωB97M-V": 29.7, "PBE0-D3(BJ)": 35.8, "r²SCAN-D4": 28.7, "LC-ωPBE-D3(BJ)": 54.2, "CCSD(T)": 35.8, "ωB97M-V in C-PCM": 24.6}, {"member": "Si(GeH₃)(SiH₃)(OH)–SiH₃", "ωB97M-V": 30.6, "PBE0-D3(BJ)": 36.5, "r²SCAN-D4": 28.3, "LC-ωPBE-D3(BJ)": 53.9, "ωB97M-V in C-PCM": 21.1}, {"member": "Si(SiH₃)(SnH₃)(OH)–SiH₃", "ωB97M-V": 48.9, "PBE0-D3(BJ)": 42.6, "r²SCAN-D4": 33.3, "LC-ωPBE-D3(BJ)": 77.4, "ωB97M-V in C-PCM": 42.2}, {"member": "Si(SiH₃)(CH₃)(OH)–SiH₃", "ωB97M-V": 40.1, "PBE0-D3(BJ)": 48.2, "r²SCAN-D4": 42.0, "LC-ωPBE-D3(BJ)": 63.4, "CCSD(T)": 47.1, "ωB97M-V in C-PCM": 36.8}, {"member": "Si(SiH₃)(NH₂)(OH)–SiH₃", "ωB97M-V": 34.2, "PBE0-D3(BJ)": 37.6, "r²SCAN-D4": 30.2, "LC-ωPBE-D3(BJ)": 56.2, "CCSD(T)": 39.1, "ωB97M-V in C-PCM": 31.6}, {"member": "Si(OSiH₃)(SiH₃)(OH)–SiH₃", "ωB97M-V": 26.2, "PBE0-D3(BJ)": 31.1, "r²SCAN-D4": 22.1, "LC-ωPBE-D3(BJ)": 52.1, "ωB97M-V in C-PCM": 20.7}, {"member": "Si(BH₃⁻)(SiH₃)(OH)–SiH₃", "ωB97M-V": 73.3, "PBE0-D3(BJ)": 66.8, "LC-ωPBE-D3(BJ)": 99.6, "CCSD(T)": 67.7, "ωB97M-V in C-PCM": 68.4}, {"member": "Si(SiH₃)(PH₂)(OH)–SiH₃", "ωB97M-V": 33.6, "PBE0-D3(BJ)": 35.8, "r²SCAN-D4": 29.2, "LC-ωPBE-D3(BJ)": 60.1, "CCSD(T)": 34.9, "ωB97M-V in C-PCM": 25.8}, {"member": "Si(AsH₂)(SiH₃)(OH)–SiH₃", "ωB97M-V": 32.3, "PBE0-D3(BJ)": 38.2, "r²SCAN-D4": 31.0, "LC-ωPBE-D3(BJ)": 52.7, "ωB97M-V in C-PCM": 24.0}]}]}